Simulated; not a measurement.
{"formula": "FrPtIO6", "space_group": "P312", "property": "orbital make-up of the electronic states", "method": {"name": "r²SCAN, with Löwdin's projections of the states", "program": "our DFT code", "known_error": "In our tests on 61 crystals, our DFT code and VASP agreed within 0.05 eV on a centre and 1 point on a share nine times in ten, but another choice of orbitals often changes a share by 10 to 60% of itself, and typically moves a centre by 0.1 eV, or by 0.3 for an early metal's d and 0.7 for a metal's p."}, "notes": ["Our DFT code projects the states on free atoms' orbitals, made orthogonal by Löwdin's method, and our own script averages over energy, so counts and shares are approximate.", "A shell's centre is the mean energy of the middle 80% of its filled states, over all its element's atoms, and its marks are the means around their 10% and 90% points. Its count includes its share of the bonds, so a formally empty shell has one too.", "What a shell has below the lowest energy that is counted, as in the 2s bands of N, O and F, is left out, so its count can be short.", "Energies are from the valence-band top, and states are counted down to −12 eV. A shell may have gaps between its marks, so its centre is a mean and needn't be a level. Weight in a distant band can pull a mark far out, and the centre too.", "The shares of the highest filled and the lowest empty state are means over any states that are degenerate with them. Those within 0.3 eV can differ, since a flatter band nearby can outweigh that state.", "The rest of the states lies in shells that aren't named, such as most elements' outer s, or in no orbital, as between the atoms. Most metals' empty p shells aren't projected on, so their neighbours' counts and shares take in part of that weight.", "These states are calculated without spin–orbit coupling, which would split I 5p and Pt 5d.", "The remaining notes are on the crystal's structure and ground state.", "Nearly all the compounds of Fr from which the hull is built are copies of like elements' compounds, so a missing competing phase is likelier than usual.", "In our tests on compounds of Rh, Ir, Pd, Pt or Au with oxygen or a halogen, the gap in r²SCAN was typically 30 to 50% narrower than HSE06's, which may itself be too wide.", "With spin–orbit coupling a gap in r²SCAN is usually too narrow, so it needn't be nearer the real one than the gap without."], "values": {"filled_shells": {"Pt 5d": {"electrons_per_atom": 7.6, "centre_eV": -3.42, "lower_mark_eV": -6.8, "upper_mark_eV": -0.2}, "I 5p": {"electrons_per_atom": 1.5, "centre_eV": -6.67, "lower_mark_eV": -7.6, "upper_mark_eV": -3.1}, "O 2p": {"electrons_per_atom": 4.9, "centre_eV": -3.2, "lower_mark_eV": -6.7, "upper_mark_eV": -0.8}}, "shares_within_0.3_eV_of_the_valence_band_top_percent": {"O 2p": 60, "Pt 5d": 37, "I 5p": 1, "the rest": 2}, "shares_within_0.3_eV_of_the_conduction_band_bottom_percent": {"O 2p": 42, "Pt 5d": 37, "I 5p": 5, "the rest": 16}, "shares_of_the_highest_filled_state_percent": {"O 2p": 58, "Pt 5d": 38, "I 5p": 1, "the rest": 2}, "shares_of_the_lowest_empty_state_percent": {"O 2p": 41, "Pt 5d": 37, "I 5p": 5, "the rest": 16}}, "structure": {"cell": {"a": 5.195, "c": 7.032}, "sites": [["Fr", "1a", 0, 0, 0], ["Pt", "1d", "1/3", "2/3", 0.5], ["I", "1f", "2/3", "1/3", 0.5], ["O", "6l", 0.3765, 0.0144, 0.6522]], "relaxed_in": "r²SCAN", "starting_structure": "a guess, made by putting other elements into another crystal's structure, with its cell estimated from like compounds, by learned potentials and a fit to DFT's volumes"}, "ground_state": {"method": "r²SCAN", "program": "our DFT code", "energy_above_hull_meV_per_atom": 3, "magnetic_order": "none"}, "run_times": {"this_property": ["Our DFT code, r²SCAN single point with density of states (9 atoms, 144 k-points, 1,352-point k-mesh for the density of states): 9 s on 16 vCPUs (AMD EPYC)."]}}